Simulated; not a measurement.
{"material": "Fm-3m CoSi₂(110) on I-42d AgInS₂(101)", "family": "metals on semiconductors and insulators", "design": {"substrate": "AgInS2", "film": "CoSi2", "fit": 1}, "method": "One abrupt interface between two stoichiometric slabs in vacuum, at 0 K, with the film strained to the substrate. Indices are on the axes of each space group's standard setting. Each crystal was relaxed beforehand in r²SCAN+rVV10 in VASP. The learned potential PET-MAD ranked its faces and endings, and with D3 chose the arrangement, and but for magnetic metals and some other magnets set the film's thinning and inner displacements and each slab's far face, which DFT holds as they are. r²SCAN+rVV10 in our DFT code (PAW, 480 eV, dipole correction) relaxed up to 6 Å on each side of the interface, and the same atoms of each slab alone, for up to three pairs of endings. The values are those of the pair with the highest work of separation less the cost of its two cuts, which is the potential's less what the bare slabs gain in DFT. Band edges are those of the unstrained bulk crystals in HSE06, plus any spin–orbit shift from r²SCAN in VASP, lined up by the atoms' potentials in each slab's middle, and followed to the interface along any field there.", "check_against_measurements": {"summary": "The barriers were compared with published measurements on 249 pairs, whatever face was measured and with a pair's two barriers related by its measured gap, and were 0.45 eV off for electrons and 0.53 for holes (root mean square), with the largest misses on wide gaps. Their differences between two substrates under one metal beat predicting none, though for electrons only narrowly without the gaps of over 5 eV, but those between two metals on one substrate didn't: they were 0.44 eV off against 0.38, though 70% of those measured at 0.2 eV or more had the right sign. The works were compared with those of 62 pairs, mostly from liquid drops on ceramics or glass and then raised by 28% (the median by which the solid metals' calculated surface energies exceed their liquids' measured surface tensions), and were 0.76 J/m² too high on average, most of all on nitrides, SiC and diamond, and their differences were worse than predicting none (1.04 against 0.54 J/m²). The dipole is unchecked. Where two metals' barriers were calculated to differ by 0.65 eV or more, the measured difference was typically a third of that, so a ranking of metals is the calculation's, and may not hold in real contacts. The 25 electron barriers that were calculated at 0.6 eV or less, with 1.5 eV or more for holes, were 0.5 eV too low on average. About a fifth of the library was added after this comparison: most of its magnets, ordered alloys and semimetals, every crystal of over 24 atoms, and those with Pr, Nd or a noble gas. Eleven electron barriers with those metals, seven of them Cr's, were then 0.77 eV off, or 0.43 without Cr on BN, which was 2.2 eV too low. Three more were stopped unfinished.", "properties": {"electron barrier": {"bar": "missed, with an error in a change of substrate of 0.63 eV, against a bar of 0.40 and 1.31 for predicting no change", "least_change_taken_as_resolved": "0.65 eV"}, "hole barrier": {"bar": "missed, with an error in a change of substrate of 0.80 eV, against a bar of 0.40 and 1.71 for predicting no change", "least_change_taken_as_resolved": "0.8 eV"}}, "failed": {"a barrier's change between two metals on one substrate": "an error of 0.44 eV, against a bar of 0.40 and 0.38 for predicting no change", "work of separation": "an error in a change of 1.04 J/m², against a bar of 0.45 and 0.54 for predicting no change"}}, "known_limit": "Against measurements of liquid metals on crystals with a gap, this method's works of separation did worse than predicting no change. They are those of ideal, clean faces, and can be many times the measured ones, above all on diamond, SiC and nitrides. Our DFT code often warns that a k-mesh, which is shifted off Γ, lacks the crystal's symmetry. For 107 bulk crystals with that warning, the HSE06 gaps were within 0.1 eV of VASP's. Its effect on the slabs is untested.", "warnings": ["Nothing tests how far the two crystals would react in time, or whether this interface could be grown. Other faces, endings or oxygen contents can give very different values."], "caution": "Some of these results are doubtful; see the notes after them.", "substrate": {"formula": "AgInS2", "space_group": "I-42d", "lattice_lengths_A": [5.877, 5.877, 11.228], "face": "(101)", "cells_in_the_ending": 1, "outer_planes_before_relaxing": "Ag, S at 0.7 Å, Ag at 1.3 Å, S at 2.0 Å", "on_the_relaxed_bare_face": "each element's outermost atom lies at a depth of 0.0 Å for S, 0.6 Å for Ag and 2.1 Å for In", "hse06_gap_eV": 1.45, "r2scan_rvv10_gap_without_spin_orbit_coupling_eV": 0.78, "spin_orbit_coupling_included": true, "bare_ionisation_energy_eV": 6.26, "bare_electron_affinity_eV": 4.8}, "film": {"formula": "CoSi2", "space_group": "Fm-3m", "lattice_lengths_A": [5.308, 5.308, 5.308], "face": "(110)", "cells_in_the_ending": 1, "outer_planes_before_relaxing": "CoSi₂, CoSi₂ at 1.9 Å", "on_the_relaxed_bare_face": "each element's outermost atom lies at a depth of 0.0 Å for Co and 0.1 Å for Si", "note": "The lattice lengths are the unstrained crystal's, and the bare levels the strained film's.", "bare_work_function_eV": 5.1}, "fit": "6 cells of CoSi₂(110) on 3 of AgInS₂(101), with [1-14] along [1-3-1], in 111.7 Å² and 246 atoms; the film is strained by −2.5% and −4.1% in the plane and +2.5% along its normal", "values": {"electron_barrier_eV": 0.12, "hole_barrier_eV": 1.34, "work_of_separation_J_per_m2": 1.24, "shortest_distance_across_A": 2.26, "interface_dipole_eV": 0.17}, "standard_errors": {"work_of_separation_J_per_m2": 0.01, "electron_barrier_eV": 0.23, "hole_barrier_eV": 0.23, "interface_dipole_eV": 0.28, "shortest_distance_across_A": 0.03}, "definitions": {"electron_barrier_eV": "The substrate's conduction edge less the Fermi level.", "hole_barrier_eV": "The Fermi level less the substrate's valence edge.", "work_of_separation_J_per_m2": "The energy to part the interface into two relaxed slabs, with the film still strained.", "shortest_distance_across_A": "The shortest distance between an atom of the substrate and one of the film.", "interface_dipole_eV": "How far joining raises the film's levels against the substrate's, from where a common vacuum level puts them.", "standard_errors": "Rough allowances for tied endings, a field in a slab, charge in r²SCAN's bands or a semimetal's gap on the k-mesh. They aren't statistical, and leave out the method's own error."}, "search": ["the learned potential PET-MAD, with D3's dispersion, relaxed 32 placings of 2 pairs of endings, and has a work of separation of 1.29 J/m² for this one", "AgInS₂ ends, before relaxing and in one cell of its face, in Ag, S at 0.7 Å, Ag at 1.3 Å, S at 2.0 Å", "CoSi₂ ends, before relaxing and in one cell of its face, in CoSi₂, CoSi₂ at 1.9 Å"], "other_endings": ["in the same DFT with AgInS₂ ending in S, In at 0.6 Å, S at 1.2 Å, In at 1.9 Å, which ranks 0.03 J/m² behind: electron barrier 0.33 eV, hole barrier 1.12 eV, dipole −0.20 eV and work of separation 1.22 J/m², with a bare ionisation energy of 6.42 eV for AgInS₂ and Si–S nearest across (its joined cell's furthest atom, of In, moved 1.03 Å; less sure, for the start of a reaction or of mixing)", "another pair of endings ties with the first, in this ranking or in the potential's alone, so its values could have come first"], "bonding": "shortest distance across 2.26 Å (Co–S, the film's atom first); contacts within 1.17 times their covalent radii and 0.7 Å of both atoms' shortest: Co–S 1.8 per nm² at 2.26–2.28 Å, Si–S 2.7 per nm² at 2.26–2.45 Å, Si–Ag 15.2 per nm² at 2.53–2.89 Å, Co–Ag 9.0 per nm² at 2.57–3.10 Å", "structure": {"cell_A": [[8.815, 6.336, 0.0], [-8.815, 6.336, 0.0], [0.0, 0.0, 51.2]], "symbols": "S In S In S Ag S Ag S In S In S Ag S Ag S In S In S Ag S Ag S In S In S Ag S Ag S In S In S Ag S Ag S In S In S Ag S Ag S In S In S Ag S Ag S In S In S Ag S Ag S In S In S Ag S Ag S In S In S Ag S Ag S In S In S Ag S Ag S In S In S Ag S Ag S In S In S Ag S Ag S In S In S Ag S Ag S In S In S Ag S Ag Co Si Si Co Si Si Co Si Si Co Si Si Co Si Si Co Si Si Co Si Si Co Si Si Co Si Si Co Si Si Co Si Si Co Si Si Co Si Si Co Si Si Co Si Si Co Si Si Co Si Si Co Si Si Co Si Si Co Si Si Co Si Si Co Si Si Co Si Si Co Si Si Co Si Si Co Si Si Co Si Si Co Si Si Co Si Si Co Si Si Co Si Si Co Si Si Co Si Si Co Si Si Co Si Si Co Si Si Co Si Si Co Si Si Co Si Si Co Si Si Co Si Si Co Si Si", "substrate_atoms": 120, "positions_from_the_learned_potential_A": [[-4.53, 4.84, 6.6], [0.38, 6.65, 7.8], [1.47, 8.78, 7.5], [0.01, 10.57, 8.32], [-7.5, 6.24, 9.11], [2.74, 8.29, 9.62], [-4.31, 3.68, 10.33], [-5.86, 5.59, 10.95], [1.47, 7.57, 11.7], [-0.0, 9.47, 12.3], [1.41, 11.4, 12.95], [2.94, 6.98, 13.6], [-1.47, 8.88, 14.2], [-5.88, 4.5, 14.91], [1.53, 6.42, 15.56], [-0.0, 8.35, 16.21], [1.47, 10.3, 16.91], [-0.0, 12.2, 17.51], [-1.53, 7.78, 18.16], [2.94, 9.71, 18.81], [-4.41, 5.27, 19.41], [-0.0, 7.22, 20.11], [1.53, 9.15, 20.76], [-0.0, 11.07, 21.41], [-1.47, 6.69, 22.12], [2.94, 8.59, 22.72], [-4.47, 4.17, 23.37], [-5.88, 6.1, 24.02], [1.47, 8.0, 24.61], [-0.0, 9.95, 25.32], [-7.29, 5.54, 25.97], [2.73, 7.3, 26.71], [-1.46, 9.3, 27.33], [-5.8, 4.89, 27.82], [1.52, 6.73, 28.85], [0.18, 8.81, 29.14], [1.34, 10.92, 29.6], [-3.33, 5.99, 30.86], [-1.16, 8.07, 31.13], [-6.0, 4.98, 31.62], [-1.6, 11.18, 6.6], [-5.5, 6.65, 7.8], [-4.4, 8.78, 7.5], [2.95, 4.23, 8.32], [4.25, 6.24, 9.11], [-3.14, 8.29, 9.62], [-1.38, 10.02, 10.33], [5.9, 5.59, 10.95], [-4.41, 7.57, 11.7], [2.94, 3.13, 12.3], [4.35, 5.06, 12.95], [-2.94, 6.98, 13.6], [1.47, 2.54, 14.2], [5.88, 4.5, 14.91], [-4.35, 6.42, 15.56], [-5.88, 8.35, 16.21], [4.41, 3.96, 16.91], [2.94, 5.86, 17.51], [1.41, 1.45, 18.16], [-2.94, 9.71, 18.81], [-1.47, 11.61, 19.41], [-5.88, 7.22, 20.11], [-4.35, 9.15, 20.76], [2.94, 4.74, 21.41], [-7.35, 6.69, 22.12], [-2.94, 8.59, 22.72], [-1.53, 10.51, 23.37], [5.88, 6.1, 24.02], [-4.41, 8.0, 24.61], [2.94, 3.61, 25.32], [4.47, 5.54, 25.97], [-3.03, 7.39, 26.65], [1.37, 2.94, 27.23], [5.83, 4.84, 27.91], [-4.45, 6.8, 28.67], [2.76, 2.29, 29.17], [4.2, 4.23, 29.7], [8.15, 6.11, 31.05], [1.13, 1.75, 31.01], [-3.35, 9.3, 31.54], [1.34, 4.84, 6.6], [6.25, 6.65, 7.8], [-1.46, 2.44, 7.5], [-2.93, 4.23, 8.32], [-1.63, 6.24, 9.11], [-0.2, 1.95, 9.62], [1.56, 3.68, 10.33], [0.02, 5.59, 10.95], [-1.47, 1.24, 11.7], [-2.94, 3.13, 12.3], [-1.53, 5.06, 12.95], [-0.0, 0.65, 13.6], [4.41, 8.88, 14.2], [-0.0, 4.5, 14.91], [7.41, 6.42, 15.56], [5.88, 8.35, 16.21], [-1.47, 3.96, 16.91], [-2.94, 5.86, 17.51], [4.35, 7.78, 18.16], [-0.0, 3.37, 18.81], [1.47, 5.27, 19.41], [5.88, 7.22, 20.11], [-1.41, 2.81, 20.76], [-2.94, 4.74, 21.41], [4.41, 6.69, 22.12], [-0.0, 2.25, 22.72], [1.41, 4.17, 23.37], [-0.0, 6.1, 24.02], [-1.47, 1.66, 24.61], [-2.94, 3.61, 25.32], [-1.41, 5.54, 25.97], [-0.2, 0.95, 26.71], [4.36, 9.24, 27.27], [0.11, 4.99, 27.81], [7.22, 6.74, 28.74], [-3.01, 2.37, 29.24], [-1.77, 4.52, 29.43], [2.64, 5.49, 31.34], [4.21, 8.21, 31.09], [-0.03, 4.1, 31.0], [1.29, 9.18, 44.6], [1.97, 7.02, 44.56], [0.6, 5.01, 44.55], [1.29, 6.02, 42.59], [-0.95, 5.99, 42.71], [0.59, 8.16, 42.7], [1.29, 9.19, 40.78], [2.0, 7.06, 40.72], [0.59, 4.98, 40.72], [1.29, 6.02, 38.83], [-0.94, 5.99, 38.83], [0.59, 8.15, 38.83], [1.28, 9.23, 36.93], [2.0, 7.09, 36.97], [0.59, 5.0, 36.94], [1.31, 6.07, 35.08], [-0.92, 5.98, 35.0], [0.61, 8.2, 35.01], [1.39, 9.29, 33.17], [2.04, 7.14, 33.21], [0.64, 5.12, 33.18], [-1.65, 4.96, 44.6], [-0.96, 2.8, 44.56], [6.48, 7.12, 44.55], [-1.65, 1.79, 42.59], [4.93, 8.1, 42.71], [-2.35, 3.94, 42.7], [-1.64, 4.96, 40.78], [-0.94, 2.83, 40.72], [6.46, 7.09, 40.72], [-1.65, 1.79, 38.83], [4.93, 8.11, 38.83], [-2.35, 3.93, 38.83], [-1.66, 4.96, 36.9], [-0.94, 2.83, 36.95], [6.46, 7.08, 36.96], [-1.64, 1.76, 35.09], [4.96, 8.05, 34.95], [-2.33, 3.91, 35.0], [-1.61, 4.93, 33.07], [-1.03, 2.76, 33.16], [6.56, 7.08, 33.07], [4.23, 7.07, 44.6], [4.91, 4.91, 44.56], [3.54, 2.9, 44.55], [4.23, 3.91, 42.59], [1.99, 3.88, 42.71], [3.53, 6.05, 42.7], [4.23, 7.07, 40.78], [4.94, 4.94, 40.72], [3.52, 2.87, 40.72], [4.23, 3.91, 38.83], [1.99, 3.88, 38.83], [3.53, 6.04, 38.83], [4.23, 7.07, 36.9], [4.93, 4.94, 36.94], [3.52, 2.84, 36.97], [4.17, 3.88, 35.09], [1.95, 3.91, 34.96], [3.55, 6.05, 34.98], [4.31, 7.01, 32.96], [4.9, 4.89, 33.19], [3.5, 2.84, 33.19], [1.29, 2.85, 44.6], [-6.84, 7.02, 44.56], [0.6, 11.35, 44.55], [-7.52, 6.02, 42.59], [7.87, 5.99, 42.71], [0.59, 1.82, 42.7], [1.29, 2.85, 40.78], [-6.82, 7.06, 40.72], [0.59, 11.32, 40.72], [-7.52, 6.02, 38.83], [7.87, 5.99, 38.83], [0.59, 1.82, 38.83], [1.28, 2.86, 36.88], [-6.82, 7.07, 36.93], [0.58, 11.36, 36.92], [-7.54, 6.1, 34.99], [7.85, 5.96, 35.0], [0.59, 1.88, 34.93], [1.26, 2.92, 32.92], [-6.77, 7.1, 33.08], [0.53, 11.35, 33.12], [-1.65, 11.29, 44.6], [-0.96, 9.14, 44.56], [-2.33, 7.12, 44.55], [-1.65, 8.13, 42.59], [-3.89, 8.1, 42.71], [-2.35, 10.27, 42.7], [-1.64, 11.3, 40.78], [-0.94, 9.17, 40.72], [-2.35, 7.09, 40.72], [-1.65, 8.13, 38.83], [-3.88, 8.11, 38.83], [-2.35, 10.27, 38.83], [-1.64, 11.28, 36.93], [-0.94, 9.16, 36.92], [-2.34, 7.1, 36.91], [-1.62, 8.13, 34.97], [-3.89, 8.1, 35.01], [-2.39, 10.25, 35.02], [-1.71, 11.25, 33.11], [-0.86, 9.19, 33.1], [-2.37, 7.02, 33.23], [-4.59, 7.07, 44.6], [-3.9, 4.91, 44.56], [3.54, 9.23, 44.55], [-4.59, 3.91, 42.59], [1.99, 10.21, 42.71], [-5.29, 6.05, 42.7], [-4.58, 7.07, 40.78], [-3.88, 4.94, 40.72], [3.52, 9.2, 40.72], [-4.59, 3.91, 38.83], [1.99, 10.22, 38.83], [-5.29, 6.04, 38.83], [-4.58, 7.04, 36.91], [-3.88, 4.91, 36.91], [3.52, 9.2, 36.93], [-4.57, 3.84, 34.99], [1.99, 10.29, 35.06], [-5.27, 6.03, 35.0], [-4.56, 7.05, 33.05], [-3.85, 4.93, 33.18], [3.58, 9.2, 33.02]], "relaxed_positions_A": [[-4.53, 4.84, 6.6], [0.38, 6.65, 7.8], [1.47, 8.78, 7.5], [0.01, 10.57, 8.32], [-7.5, 6.24, 9.11], [2.74, 8.29, 9.62], [-4.31, 3.68, 10.33], [-5.86, 5.59, 10.95], [1.47, 7.57, 11.7], [0.0, 9.47, 12.3], [1.41, 11.4, 12.95], [2.94, 6.98, 13.6], [-1.47, 8.88, 14.2], [-5.88, 4.5, 14.91], [1.53, 6.42, 15.56], [0.0, 8.35, 16.21], [1.47, 10.3, 16.91], [0.0, 12.2, 17.51], [-1.53, 7.78, 18.16], [2.94, 9.71, 18.81], [-4.41, 5.27, 19.41], [0.0, 7.22, 20.11], [1.53, 9.15, 20.76], [0.0, 11.07, 21.41], [-1.47, 6.69, 22.12], [2.94, 8.59, 22.72], [-4.47, 4.17, 23.37], [-5.88, 6.1, 24.02], [1.47, 8.0, 24.61], [0.0, 9.95, 25.32], [-7.29, 5.54, 25.97], [2.77, 7.34, 26.7], [-1.44, 9.34, 27.35], [-5.78, 4.88, 27.8], [1.54, 6.73, 28.8], [0.23, 8.82, 29.13], [1.36, 10.95, 29.57], [-3.4, 6.02, 30.86], [-0.95, 8.1, 31.21], [-6.01, 4.95, 31.64], [-1.6, 11.18, 6.6], [-5.5, 6.65, 7.8], [-4.4, 8.78, 7.5], [2.95, 4.23, 8.32], [4.25, 6.24, 9.11], [-3.14, 8.29, 9.62], [-1.38, 10.02, 10.33], [5.9, 5.59, 10.95], [-4.41, 7.57, 11.7], [2.94, 3.13, 12.3], [4.35, 5.06, 12.95], [-2.94, 6.98, 13.6], [1.47, 2.54, 14.2], [5.88, 4.5, 14.91], [-4.35, 6.42, 15.56], [-5.88, 8.35, 16.21], [4.41, 3.96, 16.91], [2.94, 5.86, 17.51], [1.41, 1.45, 18.16], [-2.94, 9.71, 18.81], [-1.47, 11.61, 19.41], [-5.88, 7.22, 20.11], [-4.35, 9.15, 20.76], [2.94, 4.74, 21.41], [-7.35, 6.69, 22.12], [-2.94, 8.59, 22.72], [-1.53, 10.51, 23.37], [5.88, 6.1, 24.02], [-4.41, 8.0, 24.61], [2.94, 3.61, 25.32], [4.47, 5.54, 25.97], [-2.97, 7.43, 26.63], [1.37, 2.95, 27.24], [5.82, 4.85, 27.92], [-4.43, 6.8, 28.61], [2.79, 2.27, 29.16], [4.25, 4.18, 29.72], [8.16, 6.13, 31.06], [1.16, 1.71, 31.01], [-3.31, 9.14, 31.54], [1.34, 4.84, 6.6], [6.25, 6.65, 7.8], [-1.46, 2.44, 7.5], [-2.93, 4.23, 8.32], [-1.63, 6.24, 9.11], [-0.2, 1.95, 9.62], [1.56, 3.68, 10.33], [0.02, 5.59, 10.95], [-1.47, 1.24, 11.7], [-2.94, 3.13, 12.3], [-1.53, 5.06, 12.95], [0.0, 0.65, 13.6], [4.41, 8.88, 14.2], [0.0, 4.5, 14.91], [7.41, 6.42, 15.56], [5.88, 8.35, 16.21], [-1.47, 3.96, 16.91], [-2.94, 5.86, 17.51], [4.35, 7.78, 18.16], [0.0, 3.37, 18.81], [1.47, 5.27, 19.41], [5.88, 7.22, 20.11], [-1.41, 2.81, 20.76], [-2.94, 4.74, 21.41], [4.41, 6.69, 22.12], [0.0, 2.25, 22.72], [1.41, 4.17, 23.37], [0.0, 6.1, 24.02], [-1.47, 1.66, 24.61], [-2.94, 3.61, 25.32], [-1.41, 5.54, 25.97], [-0.19, 0.97, 26.73], [4.4, 9.25, 27.27], [0.1, 4.99, 27.83], [7.2, 6.75, 28.75], [-3.02, 2.39, 29.29], [-1.8, 4.55, 29.44], [2.65, 5.31, 31.48], [4.12, 8.2, 31.06], [-0.05, 4.11, 31.01], [1.28, 9.18, 44.66], [1.96, 7.03, 44.62], [0.59, 5.01, 44.61], [1.28, 6.02, 42.65], [-0.96, 5.99, 42.77], [0.58, 8.16, 42.76], [1.28, 9.19, 40.84], [1.99, 7.06, 40.78], [0.57, 4.98, 40.78], [1.28, 6.02, 38.89], [-0.96, 6.0, 38.89], [0.58, 8.16, 38.89], [1.28, 9.22, 36.96], [1.98, 7.08, 37.01], [0.59, 5.0, 36.98], [1.32, 6.07, 35.11], [-0.93, 6.0, 35.05], [0.59, 8.2, 35.04], [1.35, 9.28, 33.15], [2.06, 7.13, 33.25], [0.65, 5.15, 33.21], [-1.66, 4.96, 44.66], [-0.98, 2.8, 44.62], [6.47, 7.12, 44.61], [-1.66, 1.8, 42.65], [4.92, 8.1, 42.77], [-2.36, 3.94, 42.76], [-1.66, 4.96, 40.84], [-0.95, 2.83, 40.78], [6.45, 7.09, 40.78], [-1.66, 1.8, 38.89], [4.92, 8.11, 38.89], [-2.36, 3.93, 38.89], [-1.67, 4.98, 36.96], [-0.96, 2.84, 37.0], [6.47, 7.1, 36.99], [-1.63, 1.79, 35.12], [4.95, 8.04, 34.99], [-2.32, 3.93, 35.04], [-1.6, 4.95, 33.09], [-1.04, 2.8, 33.19], [6.58, 7.16, 33.12], [4.22, 7.07, 44.66], [4.9, 4.91, 44.62], [3.53, 2.9, 44.61], [4.22, 3.91, 42.65], [1.98, 3.88, 42.77], [3.52, 6.05, 42.76], [4.22, 7.08, 40.84], [4.92, 4.94, 40.78], [3.51, 2.87, 40.78], [4.22, 3.91, 38.89], [1.98, 3.88, 38.89], [3.52, 6.04, 38.89], [4.23, 7.07, 36.95], [4.9, 4.93, 36.98], [3.52, 2.85, 37.02], [4.17, 3.86, 35.11], [1.94, 3.91, 35.0], [3.56, 6.04, 35.03], [4.35, 6.98, 32.94], [4.85, 4.83, 33.21], [3.5, 2.83, 33.19], [1.28, 2.85, 44.66], [-6.85, 7.03, 44.62], [0.59, 11.35, 44.61], [-7.54, 6.02, 42.65], [7.85, 5.99, 42.77], [0.58, 1.83, 42.76], [1.28, 2.85, 40.84], [-6.83, 7.06, 40.78], [0.57, 11.32, 40.78], [-7.54, 6.02, 38.89], [7.86, 6.0, 38.89], [0.58, 1.82, 38.89], [1.28, 2.86, 36.93], [-6.84, 7.05, 36.95], [0.58, 11.36, 36.94], [-7.55, 6.08, 34.97], [7.83, 5.98, 35.04], [0.59, 1.88, 34.96], [1.25, 2.96, 32.91], [-6.79, 7.11, 33.1], [0.48, 11.34, 33.12], [-1.66, 11.3, 44.66], [-0.98, 9.14, 44.62], [-2.35, 7.12, 44.61], [-1.66, 8.13, 42.65], [-3.9, 8.1, 42.77], [-2.36, 10.27, 42.76], [-1.66, 11.3, 40.84], [-0.95, 9.17, 40.78], [-2.36, 7.09, 40.78], [-1.66, 8.13, 38.89], [-3.89, 8.11, 38.89], [-2.36, 10.27, 38.89], [-1.66, 11.3, 36.98], [-0.96, 9.16, 36.96], [-2.35, 7.12, 36.96], [-1.64, 8.15, 35.0], [-3.91, 8.08, 35.05], [-2.4, 10.28, 35.06], [-1.79, 11.33, 33.11], [-0.92, 9.26, 33.16], [-2.36, 7.04, 33.26], [-4.6, 7.07, 44.66], [-3.91, 4.91, 44.62], [3.53, 9.23, 44.61], [-4.6, 3.91, 42.65], [1.98, 10.22, 42.77], [-5.3, 6.05, 42.76], [-4.59, 7.08, 40.84], [-3.89, 4.94, 40.78], [3.51, 9.21, 40.78], [-4.6, 3.91, 38.89], [1.98, 10.22, 38.89], [-5.3, 6.04, 38.89], [-4.6, 7.04, 36.96], [-3.91, 4.91, 36.94], [3.53, 9.2, 36.96], [-4.58, 3.83, 34.99], [1.98, 10.27, 35.07], [-5.28, 6.01, 35.02], [-4.57, 7.03, 33.06], [-3.84, 4.92, 33.2], [3.55, 9.17, 33.05]], "largest_force_eV_per_A": 0.05}, "notes_on_the_results": {"warnings": ["The Fermi level has reached r²SCAN's own conduction band, whose carriers hold it back, so the barriers are less sure. The edges are read just behind the relaxed atoms.", "The joined cell has rearranged, moving an atom of Ag in AgInS₂ by 1.4 Å, and another search could end elsewhere.", "The crystals have begun to react or mix, and the values include that. These atoms have lost at least half of their shortest bonds to their own crystal, and are bonded to the other: 1 Ag of AgInS₂ (from S to Si) and 1 S of AgInS₂ (from Ag to Co)."]}, "run_times": ["structure search with the learned potential PET-MAD and D3 (246 atoms): 493 s on 16 vCPUs (Intel Xeon).", "r²SCAN+rVV10 potentials and edges of a bulk crystal in our DFT code (8 atoms): 7 s on 16 vCPUs (AMD EPYC).", "HSE06 band edges of a bulk crystal in our DFT code (8 atoms): 20 s on 16 vCPUs (AMD EPYC).", "r²SCAN+rVV10 relaxation of a slab in our DFT code, 5 runs (120 to 246 atoms): 59 to 2,150 s each on 16 vCPUs (AMD EPYC).", "r²SCAN+rVV10 single point of a slab in our DFT code, 2 runs (246 atoms): 597 to 658 s each on 60 vCPUs (AMD EPYC, Intel Xeon).", "r²SCAN+rVV10 single point of a slab in our DFT code, 3 runs (120 to 126 atoms): 100 to 309 s each on 16 vCPUs (AMD EPYC, Intel Xeon)."]}